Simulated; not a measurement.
{"material": "amorphous Si₄₃Ta₃₉Mg₁₈ oxide", "family": "silicate, aluminate and oxynitride glasses", "design": {"Al": 0, "Mg": 18, "Sr": 0, "La": 0, "Y": 0, "Sc": 0, "Ta": 39, "Ti": 0, "nitrogen": 0}, "nominal_atomic_percent": {"Si": 14.26, "Ta": 12.94, "Mg": 5.97, "O": 66.83}, "method": "One small cell of this glass, which a learned potential quenched from the melt. r²SCAN in the DFT code relaxed the atoms without spin, in a cell whose volume the potential had set, and HSE06 was run on the result. A gap lies between a cell's highest filled and lowest empty levels at Γ, so tail and defect states count. The formation energy is from the elements' crystals and O₂ and N₂ molecules, with no correction. The quench is many orders of magnitude faster than any real melt's, and the glass has no hydrogen or pores, so a deposited film may be denser or lighter. This composition may crystallise or unmix when it is really melted.", "check_against_measurements": "None of these values has been checked against measurements.", "atoms_in_the_cell": {"Mg": 5, "O": 52, "Si": 11, "Ta": 10}, "shows_crystalline_order": false, "formation_energy_ev_per_atom": -2.917, "r2scan_gap_ev": 3.81, "hse06_gap_ev": 4.924, "relaxation": {"converged": true, "steps": 8, "energy_change_ev": -0.329, "largest_force_left_ev_per_angstrom": 0.039}, "structure_from_the_learned_potential": {"cubic_cell_side_angstrom": 10.412, "positions_angstrom": {"Mg": [[2.04, 0.314, 1.41], [7.842, 2.558, 7.256], [6.197, 0.518, 4.176], [0.357, 6.42, 2.803], [8.485, 2.629, 3.105]], "O": [[3.551, 9.636, 0.82], [5.434, 2.29, 3.687], [9.942, 9.256, 3.825], [7.525, 3.27, 9.112], [3.339, 8.956, 7.588], [0.633, 2.13, 0.052], [3.852, 7.541, 3.05], [1.745, 0.263, 3.261], [1.267, 6.184, 7.101], [9.164, 8.534, 9.656], [1.902, 5.573, 3.578], [5.37, 9.743, 2.874], [0.885, 4.009, 8.632], [5.965, 9.415, 0.212], [7.441, 9.12, 4.417], [5.425, 4.811, 1.284], [8.804, 5.809, 2.875], [9.8, 0.468, 8.636], [1.72, 2.842, 5.828], [6.758, 1.79, 5.842], [3.043, 4.537, 0.066], [5.565, 9.392, 6.227], [7.569, 5.856, 10.226], [6.801, 4.27, 6.804], [0.35, 0.635, 5.557], [10.174, 2.729, 3.953], [3.575, 0.785, 6.166], [9.841, 5.324, 5.272], [3.162, 1.626, 0.244], [2.865, 2.336, 8.131], [8.522, 1.381, 0.29], [4.93, 0.41, 8.426], [7.61, 6.667, 5.156], [6.477, 7.167, 2.12], [0.188, 10.133, 0.652], [1.593, 8.747, 5.141], [9.714, 2.914, 6.608], [4.232, 6.985, 0.386], [7.581, 4.111, 4.227], [7.807, 3.55, 1.423], [8.491, 8.969, 1.776], [8.004, 0.781, 3.183], [8.917, 5.49, 7.971], [3.453, 6.863, 5.86], [6.586, 7.035, 7.55], [5.966, 1.865, 0.363], [0.264, 7.508, 1.279], [4.228, 3.362, 6.161], [5.164, 5.122, 9.101], [0.607, 8.695, 7.769], [8.485, 9.066, 7.139], [5.066, 5.034, 4.215]], "Si": [[8.447, 5.47, 4.469], [0.242, 2.256, 5.374], [4.37, 10.101, 7.084], [3.087, 2.311, 6.527], [4.43, 5.427, 0.121], [9.623, 9.275, 8.288], [0.863, 10.015, 4.377], [8.472, 9.67, 3.247], [7.416, 2.565, 0.157], [9.739, 8.663, 0.775], [9.971, 0.975, 10.18]], "Ta": [[5.841, 3.366, 5.086], [3.558, 6.125, 4.159], [7.193, 5.528, 1.562], [10.368, 4.798, 7.142], [7.13, 8.245, 6.145], [5.013, 8.424, 1.682], [4.801, 0.444, 10.306], [2.164, 3.056, 9.704], [2.011, 7.902, 6.739], [6.925, 5.351, 8.367]]}}, "structure_relaxed_by_dft": {"cubic_cell_side_angstrom": 10.412, "positions_angstrom": {"Mg": [[2.08, 0.362, 1.486], [7.783, 2.593, 7.211], [6.247, 0.536, 4.202], [0.339, 6.236, 2.699], [8.497, 2.643, 3.099]], "O": [[3.589, 9.686, 0.887], [5.417, 2.257, 3.61], [10.015, 9.35, 3.725], [7.524, 3.278, 9.11], [3.354, 8.921, 7.609], [0.643, 2.125, 0.065], [3.755, 7.57, 3.013], [1.849, 0.322, 3.347], [1.245, 6.175, 7.091], [9.187, 8.515, 9.693], [1.885, 5.499, 3.561], [5.422, 9.674, 2.967], [0.884, 3.968, 8.616], [5.957, 9.437, 0.254], [7.569, 9.142, 4.485], [5.442, 4.776, 1.211], [8.788, 5.811, 2.895], [9.837, 0.426, 8.667], [1.693, 2.839, 5.861], [6.717, 1.825, 5.792], [3.04, 4.524, 0.048], [5.569, 9.394, 6.234], [7.576, 5.889, 10.258], [6.754, 4.311, 6.82], [0.323, 0.654, 5.559], [10.185, 2.74, 3.94], [3.553, 0.777, 6.211], [9.778, 5.347, 5.314], [3.168, 1.627, 0.231], [2.975, 2.421, 8.13], [8.531, 1.368, 0.277], [4.934, 0.395, 8.428], [7.524, 6.648, 5.16], [6.416, 7.136, 2.107], [0.196, 10.124, 0.706], [1.575, 8.766, 5.177], [9.671, 2.942, 6.578], [4.218, 6.973, 0.403], [7.561, 4.102, 4.224], [7.829, 3.543, 1.421], [8.476, 8.961, 1.789], [8.013, 0.797, 3.182], [8.944, 5.488, 8.018], [3.423, 6.861, 5.826], [6.625, 7.06, 7.588], [5.985, 1.879, 0.354], [0.269, 7.479, 1.298], [4.206, 3.356, 6.053], [5.175, 5.152, 9.076], [0.61, 8.667, 7.772], [8.492, 9.047, 7.165], [5.004, 5.024, 4.102]], "Si": [[8.412, 5.474, 4.476], [0.219, 2.272, 5.369], [4.36, 10.081, 7.097], [3.089, 2.328, 6.507], [4.423, 5.437, 0.098], [9.638, 9.238, 8.321], [0.895, 10.064, 4.389], [8.51, 9.694, 3.242], [7.44, 2.573, 0.159], [9.749, 8.641, 0.819], [9.99, 0.95, 10.207]], "Ta": [[5.794, 3.354, 4.962], [3.51, 6.129, 4.104], [7.158, 5.528, 1.558], [10.364, 4.8, 7.152], [7.135, 8.246, 6.149], [4.975, 8.443, 1.722], [4.831, 0.45, 10.312], [2.183, 3.042, 9.688], [2.028, 7.884, 6.73], [6.913, 5.342, 8.346]]}}, "run_times": ["a learned potential's quench at 7 K/ps in LAMMPS, 4 melts to a run, 4 runs (401 atoms): 4,552 to 4,653 s each on 4 vCPUs (AMD EPYC).", "a learned potential's quench of 6 small cells in LAMMPS (78 atoms): 171 s on 4 vCPUs (AMD EPYC).", "r²SCAN relaxation, 6 runs (78 to 79 atoms): 63 to 105 s each on 16 vCPUs (AMD EPYC, Intel Xeon).", "r²SCAN single point, 6 runs (78 to 79 atoms): 7 to 27 s each on 16 vCPUs (AMD EPYC, Intel Xeon).", "HSE06 single point, 6 runs (78 to 79 atoms): 16 to 31 s each on 16 vCPUs (AMD EPYC, Intel Xeon)."]}